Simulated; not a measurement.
{"material": "P-3m1 CaMg₂As₂(0001) on P-3m1 TiS₂(0001)", "family": "junctions of semiconductors and insulators", "design": {"substrate": "TiS2", "film": "CaMg2As2", "fit": 1}, "method": "One abrupt interface between two stoichiometric slabs in vacuum, at 0 K, with the film strained to the substrate. Indices are on the axes of each space group's standard setting. Each crystal was relaxed beforehand in r²SCAN+rVV10 in VASP. The learned potential PET-MAD ranked its faces and endings, and with D3 chose the arrangement, and but for magnetic metals and some other magnets set the film's thinning and inner displacements and each slab's far face, which DFT holds as they are. r²SCAN+rVV10 in our DFT code (PAW, 480 eV, dipole correction) relaxed up to 6 Å on each side of the interface, and the same atoms of each slab alone, for up to three pairs of endings. The values are those of the pair with the highest work of separation less the cost of its two cuts, which is the potential's less what the bare slabs gain in DFT. Band edges are those of the unstrained bulk crystals in HSE06, plus any spin–orbit shift from r²SCAN in VASP, lined up by the atoms' potentials in each slab's middle, and followed to the interface along any field there.", "check_against_measurements": {"summary": "The valence offsets were compared with published measurements on 103 pairs, whatever face was measured, and the conduction offsets on 40, many of them derived from measured gaps. They were 0.91 and 0.93 eV off (root mean square). Half of the valence offsets were within 0.38 eV, but 19 missed by over 1 eV, and the worst by 3.9 eV. Sorted afterwards, those with a face that is said to be made neutral by a partly filled plane, or with a warning of a field, did no better than predicting no change, and those with a gap of over 6 eV were about 1.2 eV off. The work and the dipole are unchecked. About a fifth of the library was added after this comparison: most of its magnets, ordered alloys and semimetals, every crystal of over 24 atoms, and those with Pr, Nd or a noble gas.", "properties": {"valence offset": {"bar": "missed, with a mean error in a change of 0.92 eV, against a bar of 0.35 and 1.76 for predicting no change", "least_change_taken_as_resolved": "0.95 eV"}, "conduction offset": {"bar": "missed, with a mean error in a change of 0.70 eV, against a bar of 0.35 and 1.42 for predicting no change", "least_change_taken_as_resolved": "0.95 eV"}}}, "warnings": ["Nothing tests how far the two crystals would react in time, or whether this interface could be grown. Other faces, endings or oxygen contents can give very different values."], "caution": "Some of these results are doubtful; see the notes after them.", "substrate": {"formula": "TiS2", "space_group": "P-3m1", "lattice_lengths_A": [3.412, 3.412, 5.724], "face": "(0001)", "cells_in_the_ending": 1, "outer_planes_before_relaxing": "S, Ti at 1.4 Å, S at 2.8 Å", "on_the_relaxed_bare_face": "each element's outermost atom lies at a depth of 0.0 Å for S and 1.4 Å for Ti", "hse06_gap_eV": 0.61, "r2scan_rvv10_gap_without_spin_orbit_coupling_eV": 0.12, "spin_orbit_coupling_included": false, "bare_ionisation_energy_eV": 6.28, "bare_electron_affinity_eV": 5.67}, "film": {"formula": "CaMg2As2", "space_group": "P-3m1", "lattice_lengths_A": [4.335, 4.335, 7.099], "face": "(0001)", "cells_in_the_ending": 1, "outer_planes_before_relaxing": "Mg, As at 0.8 Å, Ca at 2.6 Å", "on_the_relaxed_bare_face": "each element's outermost atom lies at a depth of 0.0 Å for Mg, 0.5 Å for As and 2.3 Å for Ca", "note": "The lattice lengths are the unstrained crystal's, and the bare levels the strained film's.", "hse06_gap_eV": 1.84, "r2scan_rvv10_gap_without_spin_orbit_coupling_eV": 1.64, "spin_orbit_coupling_included": true, "bare_ionisation_energy_eV": 4.4, "bare_electron_affinity_eV": 2.55}, "fit": "4 cells of CaMg₂As₂(0001) on 7 of TiS₂(0001), with [2-1-10] along [5-4-10], in 70.6 Å² and 144 atoms; the film is strained by +4.1% and +4.1% in the plane and −2.2% along its normal", "values": {"valence_offset_eV": -0.03, "conduction_offset_eV": 1.19, "work_of_separation_J_per_m2": 0.74, "shortest_distance_across_A": 2.48, "interface_dipole_eV": -1.92, "alignment": "between types I and II, as the two valence edges are nearly level"}, "standard_errors": {}, "definitions": {"valence_offset_eV": "The film's valence edge less the substrate's.", "conduction_offset_eV": "The film's conduction edge less the substrate's.", "work_of_separation_J_per_m2": "The energy to part the interface into two relaxed slabs, with the film still strained.", "shortest_distance_across_A": "The shortest distance between an atom of the substrate and one of the film.", "interface_dipole_eV": "How far joining raises the film's levels against the substrate's, from where a common vacuum level puts them."}, "search": ["the learned potential PET-MAD, with D3's dispersion, relaxed 32 placings, and has a work of separation of 0.91 J/m² for this one", "TiS₂ ends, before relaxing and in one cell of its face, in S, Ti at 1.4 Å, S at 2.8 Å", "CaMg₂As₂ ends, before relaxing and in one cell of its face, in Mg, As at 0.8 Å, Ca at 2.6 Å"], "other_endings": [], "bonding": "shortest distance across 2.48 Å (Mg–S, the film's atom first); contacts within 1.17 times their covalent radii and 0.7 Å of both atoms' shortest: Mg–S 9.9 per nm² at 2.48–2.83 Å", "structure": {"cell_A": [[-1.706, 8.865, 0.0], [-6.824, -5.91, 0.0], [0.0, 0.0, 56.0]], "symbols": "S Ti S S Ti S S Ti S S Ti S S Ti S S Ti S S Ti S S Ti S S Ti S S Ti S S Ti S S Ti S S Ti S S Ti S S Ti S S Ti S S Ti S S Ti S S Ti S S Ti S S Ti S S Ti S S Ti S S Ti S S Ti S S Ti S S Ti S S Ti S Mg As Ca As Mg Mg As Ca As Mg Mg As Ca As Mg Mg As Ca As Mg Mg As Ca As Mg Mg As Ca As Mg Mg As Ca As Mg Mg As Ca As Mg Mg As Ca As Mg Mg As Ca As Mg Mg As Ca As Mg Mg As Ca As Mg", "substrate_atoms": 84, "positions_from_the_learned_potential_A": [[-3.41, -1.98, 7.56], [-5.12, -2.97, 8.97], [-5.12, -0.99, 10.37], [-3.41, -1.97, 13.28], [-5.12, -2.96, 14.69], [-5.12, -0.98, 16.1], [-3.41, -1.97, 19.01], [-5.12, -2.96, 20.41], [-5.12, -0.98, 21.82], [-3.4, -1.96, 24.73], [-5.08, -2.94, 26.13], [-5.09, -0.97, 27.56], [-5.12, 0.98, 7.56], [-6.83, -0.01, 8.97], [-6.83, 1.97, 10.37], [-5.12, 0.98, 13.28], [-6.82, -0.0, 14.69], [-6.82, 1.97, 16.1], [-5.12, 0.98, 19.01], [-6.82, -0.0, 20.41], [-6.82, 1.97, 21.82], [-5.12, 1.0, 24.71], [-6.8, -0.01, 26.1], [-6.84, 1.96, 27.56], [-1.71, 0.98, 7.56], [-3.42, -0.01, 8.97], [-3.41, 1.97, 10.37], [-1.71, 0.98, 13.28], [-3.41, -0.0, 14.69], [-3.41, 1.97, 16.1], [-1.71, 0.98, 19.01], [-3.41, -0.0, 20.41], [-3.41, 1.97, 21.82], [-1.7, 1.02, 24.74], [-3.41, 0.04, 26.11], [-3.43, 2.0, 27.57], [-3.41, 3.93, 7.56], [-5.12, 2.94, 8.97], [-5.12, 4.92, 10.37], [-3.41, 3.94, 13.28], [-5.12, 2.96, 14.69], [-5.12, 4.93, 16.1], [-3.41, 3.94, 19.01], [-5.12, 2.96, 20.41], [-5.12, 4.93, 21.82], [-3.42, 3.96, 24.73], [-5.15, 2.95, 26.11], [-5.11, 4.92, 27.59], [-6.83, 3.93, 7.56], [-1.71, 8.85, 8.97], [-6.83, -3.94, 10.37], [-6.82, 3.94, 13.28], [0.0, 0.0, 14.69], [-6.82, -3.94, 16.1], [-6.82, 3.94, 19.01], [0.0, 0.0, 20.41], [-6.82, -3.94, 21.82], [-6.84, 3.95, 24.74], [-1.71, 8.85, 26.13], [-6.83, -3.93, 27.54], [-6.83, -1.98, 7.56], [-1.71, 2.94, 8.97], [-1.71, 4.92, 10.37], [-6.82, -1.97, 13.28], [-1.71, 2.96, 14.69], [-1.71, 4.93, 16.1], [-6.82, -1.97, 19.01], [-1.71, 2.96, 20.41], [-1.71, 4.93, 21.82], [-6.81, -1.97, 24.74], [-1.73, 2.99, 26.13], [-1.7, 4.95, 27.59], [-1.71, 6.89, 7.56], [-3.42, 5.9, 8.97], [-1.71, -0.99, 10.37], [-1.71, 6.9, 13.28], [-3.41, 5.91, 14.69], [-1.71, -0.98, 16.1], [-1.71, 6.9, 19.01], [-3.41, 5.91, 20.41], [-1.71, -0.98, 21.82], [-1.71, 6.9, 24.73], [-3.41, 5.92, 26.1], [-1.72, -0.97, 27.59], [-3.43, 5.95, 48.44], [-3.43, -0.95, 47.91], [-4.27, -3.41, 46.13], [-3.43, 5.95, 44.45], [-3.43, -0.95, 43.66], [-3.43, 5.95, 41.76], [-3.43, -0.95, 40.97], [-4.28, -3.41, 39.24], [-3.43, 5.95, 37.51], [-3.43, -0.95, 36.72], [-3.43, 5.95, 34.82], [-3.43, -0.95, 34.08], [-4.25, -3.38, 32.32], [-3.43, 5.94, 30.75], [-3.38, -0.96, 29.75], [-2.57, 1.52, 48.44], [-4.28, 3.48, 47.91], [-5.13, 1.02, 46.13], [-2.57, 1.51, 44.45], [-4.28, 3.48, 43.66], [-2.57, 1.52, 41.76], [-4.28, 3.48, 40.97], [-5.13, 1.02, 39.24], [-2.57, 1.51, 37.51], [-4.28, 3.48, 36.72], [-2.57, 1.52, 34.82], [-4.28, 3.48, 34.08], [-5.14, 1.02, 32.3], [-2.6, 1.5, 30.75], [-4.3, 3.53, 29.75], [-6.84, 3.0, 48.44], [-6.84, -3.9, 47.91], [-0.86, -0.45, 46.13], [-6.84, 2.99, 44.45], [-6.84, -3.9, 43.66], [-6.84, 2.99, 41.76], [-6.84, -3.9, 40.97], [-0.87, -0.46, 39.24], [-6.84, 2.99, 37.51], [-6.84, -3.9, 36.72], [-6.84, 2.99, 34.82], [-6.84, -3.9, 34.06], [-0.86, -0.5, 32.32], [-6.82, 2.98, 30.76], [-6.84, -3.91, 30.01], [-5.99, -1.44, 48.44], [-7.69, 0.53, 47.91], [-1.72, 3.98, 46.13], [-5.99, -1.44, 44.45], [-7.69, 0.53, 43.66], [-5.99, -1.44, 41.76], [-7.69, 0.53, 40.97], [-1.72, 3.98, 39.24], [-5.99, -1.44, 37.51], [-7.69, 0.53, 36.72], [-5.99, -1.44, 34.82], [-7.69, 0.53, 34.08], [-1.76, 3.99, 32.32], [-5.99, -1.42, 30.75], [-7.73, 0.49, 29.74]], "relaxed_positions_A": [[-3.41, -1.98, 7.56], [-5.12, -2.97, 8.97], [-5.12, -0.99, 10.37], [-3.41, -1.97, 13.28], [-5.12, -2.96, 14.69], [-5.12, -0.98, 16.1], [-3.41, -1.97, 19.01], [-5.12, -2.96, 20.41], [-5.12, -0.98, 21.82], [-3.4, -1.96, 24.73], [-5.1, -2.94, 26.11], [-5.1, -0.99, 27.56], [-5.12, 0.98, 7.56], [-6.83, -0.01, 8.97], [-6.83, 1.97, 10.37], [-5.12, 0.98, 13.28], [-6.82, 0.0, 14.69], [-6.82, 1.97, 16.1], [-5.12, 0.98, 19.01], [-6.82, 0.0, 20.41], [-6.82, 1.97, 21.82], [-5.12, 1.0, 24.71], [-6.82, 0.02, 26.11], [-6.84, 1.97, 27.56], [-1.71, 0.98, 7.56], [-3.42, -0.01, 8.97], [-3.41, 1.97, 10.37], [-1.71, 0.98, 13.28], [-3.41, 0.0, 14.69], [-3.41, 1.97, 16.1], [-1.71, 0.98, 19.01], [-3.41, 0.0, 20.41], [-3.41, 1.97, 21.82], [-1.71, 1.01, 24.73], [-3.43, 0.01, 26.11], [-3.41, 1.99, 27.56], [-3.41, 3.93, 7.56], [-5.12, 2.94, 8.97], [-5.12, 4.92, 10.37], [-3.41, 3.94, 13.28], [-5.12, 2.96, 14.69], [-5.12, 4.93, 16.1], [-3.41, 3.94, 19.01], [-5.12, 2.96, 20.41], [-5.12, 4.93, 21.82], [-3.42, 3.96, 24.73], [-5.12, 2.94, 26.11], [-5.1, 4.92, 27.58], [-6.83, 3.93, 7.56], [-1.71, 8.85, 8.97], [-6.83, -3.94, 10.37], [-6.82, 3.94, 13.28], [0.0, 0.0, 14.69], [-6.82, -3.94, 16.1], [-6.82, 3.94, 19.01], [0.0, 0.0, 20.41], [-6.82, -3.94, 21.82], [-6.83, 3.95, 24.74], [-1.71, 8.86, 26.12], [-6.82, -3.93, 27.55], [-6.83, -1.98, 7.56], [-1.71, 2.94, 8.97], [-1.71, 4.92, 10.37], [-6.82, -1.97, 13.28], [-1.71, 2.96, 14.69], [-1.71, 4.93, 16.1], [-6.82, -1.97, 19.01], [-1.71, 2.96, 20.41], [-1.71, 4.93, 21.82], [-6.81, -1.96, 24.74], [-1.73, 2.97, 26.11], [-1.7, 4.94, 27.58], [-1.71, 6.89, 7.56], [-3.42, 5.9, 8.97], [-1.71, -0.99, 10.37], [-1.71, 6.9, 13.28], [-3.41, 5.91, 14.69], [-1.71, -0.98, 16.1], [-1.71, 6.9, 19.01], [-3.41, 5.91, 20.41], [-1.71, -0.98, 21.82], [-1.71, 6.91, 24.73], [-3.41, 5.92, 26.11], [-1.72, -0.97, 27.58], [-3.43, 5.95, 48.45], [-3.43, -0.95, 47.92], [-4.28, -3.41, 46.13], [-3.43, 5.94, 44.46], [-3.43, -0.95, 43.67], [-3.43, 5.94, 41.76], [-3.43, -0.95, 40.98], [-4.28, -3.41, 39.25], [-3.43, 5.94, 37.51], [-3.43, -0.95, 36.73], [-3.43, 5.94, 34.82], [-3.43, -0.95, 34.08], [-4.25, -3.39, 32.33], [-3.43, 5.94, 30.75], [-3.38, -0.97, 29.76], [-2.58, 1.51, 48.45], [-4.28, 3.48, 47.92], [-5.13, 1.02, 46.13], [-2.58, 1.51, 44.46], [-4.28, 3.48, 43.67], [-2.58, 1.51, 41.76], [-4.28, 3.48, 40.98], [-5.13, 1.02, 39.25], [-2.58, 1.51, 37.51], [-4.28, 3.48, 36.73], [-2.58, 1.51, 34.82], [-4.28, 3.48, 34.08], [-5.14, 1.02, 32.31], [-2.59, 1.5, 30.73], [-4.3, 3.53, 29.76], [-6.84, 2.99, 48.45], [-6.84, -3.91, 47.92], [-0.86, -0.46, 46.13], [-6.84, 2.99, 44.46], [-6.84, -3.91, 43.67], [-6.84, 2.99, 41.76], [-6.84, -3.91, 40.98], [-0.87, -0.46, 39.25], [-6.84, 2.99, 37.51], [-6.84, -3.91, 36.73], [-6.84, 2.99, 34.82], [-6.84, -3.91, 34.06], [-0.87, -0.5, 32.33], [-6.83, 2.98, 30.74], [-6.84, -3.91, 30.03], [-5.99, -1.44, 48.45], [-7.69, 0.53, 47.92], [-1.72, 3.98, 46.13], [-5.99, -1.45, 44.46], [-7.69, 0.53, 43.67], [-5.99, -1.44, 41.76], [-7.69, 0.53, 40.98], [-1.72, 3.97, 39.25], [-5.99, -1.44, 37.51], [-7.69, 0.53, 36.73], [-5.99, -1.44, 34.82], [-7.69, 0.52, 34.08], [-1.76, 4.0, 32.33], [-5.99, -1.43, 30.74], [-7.73, 0.48, 29.76]], "largest_force_eV_per_A": 0.026}, "notes_on_the_results": {"warnings": ["The slab of CaMg₂As₂ carries a field, by which its levels are put 0.12 eV higher at the interface than in its middle. The values are less sure for that.", "The joined cell has next to no gap in r²SCAN, so the offsets depend on how the states there are filled."]}, "run_times": ["structure search with the learned potential PET-MAD and D3 (144 atoms): 106 s on 16 vCPUs (AMD EPYC).", "r²SCAN+rVV10 potentials and edges of a bulk crystal in our DFT code, 2 runs (3 to 5 atoms): 8 to 9 s each on 16 vCPUs (AMD EPYC, Intel Xeon).", "HSE06 band edges of a bulk crystal in our DFT code, 2 runs (3 to 5 atoms): 8 to 12 s each on 16 vCPUs (AMD EPYC, Intel Xeon).", "r²SCAN+rVV10 relaxation of a slab in our DFT code, 3 runs (60 to 144 atoms): 23 to 128 s each on 16 vCPUs (AMD EPYC).", "r²SCAN+rVV10 single point of a slab in our DFT code, 3 runs (60 to 144 atoms): 47 to 208 s each on 16 vCPUs (AMD EPYC)."]}